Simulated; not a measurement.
{"formula": "LaYPd4Si4", "space_group": "P4/mmm", "property": "plasma frequency and Fermi velocity", "method": {"name": "r²SCAN", "program": "The DFT code and BoltzTraP2 26.3.1", "known_error": "In our tests on 28 metals, its plasma frequencies missed the measured ones by 13% in the median and were mostly too high, most of all in the magnets Fe and FeSn, at 1.7 and 2.6 times the measured."}, "notes": ["BoltzTraP2 interpolated the bands from 720 irreducible k-points. The sums over the Fermi surface are at 300 K, without spin–orbit coupling. The plasma frequency is Drude's, unscreened. All electrons are taken to have one mean free path λ, which isn't calculated. Correlations that make electrons heavier are left out."], "values": {"plasma_frequency_eV": 5.13, "rms_fermi_velocity_1e5_m_per_s": 6.34, "resistivity_times_mean_free_path_1e-16_ohm_m2": 12.3, "lowest_plasma_frequency_eV": 4.51, "highest_plasma_frequency_eV": 6.19, "resistivity_times_mean_free_path_along_best_axis_1e-16_ohm_m2": 8.94, "resistivity_times_mean_free_path_along_worst_axis_1e-16_ohm_m2": 15.2}, "structure": {"cell": {"a": 4.22, "c": 9.91}, "sites": [["La", "1a", 0, 0, 0], ["Y", "1d", 0.5, 0.5, 0.5], ["Pd", "4i", 0, 0.5, 0.2559], ["Si", "2g", 0, 0, 0.3824], ["Si", "2h", 0.5, 0.5, 0.122]], "relaxed_in": "r²SCAN", "starting_structure": "a guess, made by putting other elements into another crystal's structure, and relaxing or resizing it with learned potentials"}, "ground_state": {"method": "r²SCAN", "program": "dft", "energy_above_hull_meV_per_atom": 3, "magnetic_order": "none"}, "notes_on_the_results": {"notes": ["The plasma frequency is 4.51 eV in the ab plane and 6.19 along c, with a root mean square of 5.13. On their own k-mesh, these sums have 0.44 states per eV and atom at the Fermi level.", "The resistivity times λ is 15.2 × 10⁻¹⁶ Ω m² in the ab plane and 8.94 along c, with a harmonic mean of 12.3."]}, "run_times": {"this_property": ["r²SCAN single point with band energies (10 atoms, 256 k-points, bands at 56 k-points): 19 s on 4 vCPUs (AMD EPYC).", "r²SCAN single point with band energies, 6 runs (10 atoms, 256 k-points): from 7 s (bands at 126 k-points) to 17 s (bands at 720 k-points) on 16 vCPUs (AMD EPYC), summing to 73 s.", "BoltzTraP2, band interpolation and Boltzmann transport, 4 runs (10 atoms, 6 bands): from 7 s (56 irreducible k-points) to 9 s (300 irreducible k-points) on 4 vCPUs (Intel Xeon), summing to 32 s.", "Together these used 23 vCPU-minutes."]}}